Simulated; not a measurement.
{"material": "P4/mmm MnPt(101) on Cmcm MgTi₂O₅(110)", "family": "metals on semiconductors and insulators", "design": {"substrate": "MgTi2O5", "film": "MnPt", "fit": 1}, "method": "One abrupt interface between two stoichiometric slabs in vacuum, at 0 K, with the film strained to the substrate. Indices are on the axes of each space group's standard setting. Each crystal was relaxed beforehand in r²SCAN+rVV10 in VASP. The learned potential PET-MAD ranked its faces and endings, and with D3 chose the arrangement, and but for magnetic metals and some other magnets set the film's thinning and inner displacements and each slab's far face, which DFT holds as they are. r²SCAN+rVV10 in our DFT code (PAW, 480 eV, dipole correction) relaxed up to 6 Å on each side of the interface, and the same atoms of each slab alone, for up to three pairs of endings. The values are those of the pair with the highest work of separation less the cost of its two cuts, which is the potential's less what the bare slabs gain in DFT. Band edges are those of the unstrained bulk crystals in HSE06, plus any spin–orbit shift from r²SCAN in VASP, lined up by the atoms' potentials in each slab's middle, and followed to the interface along any field there.", "check_against_measurements": {"summary": "The barriers were compared with published measurements on 249 pairs, whatever face was measured and with a pair's two barriers related by its measured gap, and were 0.45 eV off for electrons and 0.53 for holes (root mean square), with the largest misses on wide gaps. Their differences between two substrates under one metal beat predicting none, though for electrons only narrowly without the gaps of over 5 eV, but those between two metals on one substrate didn't: they were 0.44 eV off against 0.38, though 70% of those measured at 0.2 eV or more had the right sign. The works were compared with those of 62 pairs, mostly from liquid drops on ceramics or glass and then raised by 28% (the median by which the solid metals' calculated surface energies exceed their liquids' measured surface tensions), and were 0.76 J/m² too high on average, most of all on nitrides, SiC and diamond, and their differences were worse than predicting none (1.04 against 0.54 J/m²). The dipole is unchecked. Where two metals' barriers were calculated to differ by 0.65 eV or more, the measured difference was typically a third of that, so a ranking of metals is the calculation's, and may not hold in real contacts. The 25 electron barriers that were calculated at 0.6 eV or less, with 1.5 eV or more for holes, were 0.5 eV too low on average. About a fifth of the library was added after this comparison: most of its magnets, ordered alloys and semimetals, every crystal of over 24 atoms, and those with Pr, Nd or a noble gas. Eleven electron barriers with those metals, seven of them Cr's, were then 0.77 eV off, or 0.43 without Cr on BN, which was 2.2 eV too low. Three more were stopped unfinished.", "properties": {"electron barrier": {"bar": "missed, with an error in a change of substrate of 0.63 eV, against a bar of 0.40 and 1.31 for predicting no change", "least_change_taken_as_resolved": "0.65 eV"}, "hole barrier": {"bar": "missed, with an error in a change of substrate of 0.80 eV, against a bar of 0.40 and 1.71 for predicting no change", "least_change_taken_as_resolved": "0.8 eV"}}, "failed": {"a barrier's change between two metals on one substrate": "an error of 0.44 eV, against a bar of 0.40 and 0.38 for predicting no change", "work of separation": "an error in a change of 1.04 J/m², against a bar of 0.45 and 0.54 for predicting no change"}}, "known_limit": "Against measurements of liquid metals on crystals with a gap, this method's works of separation did worse than predicting no change. They are those of ideal, clean faces, and can be many times the measured ones, above all on diamond, SiC and nitrides. Our DFT code often warns that a k-mesh, which is shifted off Γ, lacks the crystal's symmetry. For 107 bulk crystals with that warning, the HSE06 gaps were within 0.1 eV of VASP's. Its effect on the slabs is untested.", "warnings": ["r²SCAN often makes a magnetic metal's moments too large, as it may MnPt's.", "Nothing tests how far the two crystals would react in time, or whether this interface could be grown. Other faces, endings or oxygen contents can give very different values."], "caution": "Some of these results are doubtful; see the notes after them.", "substrate": {"formula": "MgTi2O5", "space_group": "Cmcm", "lattice_lengths_A": [3.732, 9.705, 9.969], "face": "(110)", "cells_in_the_ending": 1, "outer_planes_before_relaxing": "O₂, MgTi₂O at 0.5 Å, O₂ at 0.9 Å, O₂ at 1.3 Å", "on_the_relaxed_bare_face": "each element's outermost atom lies at a depth of 0.0 Å for O, 0.4 Å for Mg and 0.7 Å for Ti", "hse06_gap_eV": 4.45, "r2scan_rvv10_gap_without_spin_orbit_coupling_eV": 3.23, "spin_orbit_coupling_included": false, "bare_ionisation_energy_eV": 7.73, "bare_electron_affinity_eV": 3.28}, "film": {"formula": "MnPt", "space_group": "P4/mmm", "lattice_lengths_A": [2.826, 2.826, 3.649], "face": "(101)", "cells_in_the_ending": 1, "outer_planes_before_relaxing": "Mn₂Pt₂, Mn₂Pt₂ at 2.2 Å", "on_the_relaxed_bare_face": "each element's outermost atom lies at a depth of 0.0 Å for Mn and 0.1 Å for Pt", "note": "The lattice lengths are the unstrained crystal's, and the bare levels the strained film's.", "bare_work_function_eV": 5.0}, "fit": "2 cells of MnPt(101) on 1 of MgTi₂O₅(110), with [1-1-1] along [1-10], in 51.8 Å² and 144 atoms; the film is strained by +4.2% and −4.6% in the plane and +0.2% along its normal", "values": {"electron_barrier_eV": 0.61, "hole_barrier_eV": 3.84, "work_of_separation_J_per_m2": 1.02, "shortest_distance_across_A": 1.99, "interface_dipole_eV": 1.11}, "standard_errors": {}, "definitions": {"electron_barrier_eV": "The substrate's conduction edge less the Fermi level.", "hole_barrier_eV": "The Fermi level less the substrate's valence edge.", "work_of_separation_J_per_m2": "The energy to part the interface into two relaxed slabs, with the film still strained.", "shortest_distance_across_A": "The shortest distance between an atom of the substrate and one of the film.", "interface_dipole_eV": "How far joining raises the film's levels against the substrate's, from where a common vacuum level puts them."}, "search": ["the learned potential PET-MAD, with D3's dispersion, relaxed 32 placings, and has a work of separation of 1.66 J/m² for this one", "MgTi₂O₅ ends, before relaxing and in one cell of its face, in O₂, MgTi₂O at 0.5 Å, O₂ at 0.9 Å, O₂ at 1.3 Å", "MnPt ends, before relaxing and in one cell of its face, in Mn₂Pt₂, Mn₂Pt₂ at 2.2 Å", "MnPt's (101) is (111) on the fcc-like axes that are often used for it", "the potential has no spin, and was given V in place of Mn", "in the search, magnetic MnPt kept its bulk's structure throughout"], "other_endings": [], "bonding": "shortest distance across 1.99 Å (Mn–O, the film's atom first); contacts within 1.17 times their covalent radii and 0.7 Å of both atoms' shortest: Mn–O 5.8 per nm² at 1.99–2.13 Å, Pt–O 1.9 per nm² at 2.26 Å, Pt–Mg 1.9 per nm² at 2.71 Å, Pt–Ti 3.9 per nm² at 2.84–2.95 Å, Mn–Ti 1.9 per nm² at 3.05 Å", "magnetism": ["bulk MnPt is antiferromagnetic, with 4.0 µB on Mn, which came lowest from 6 collinear starts in VASP's r²SCAN before it was relaxed, by 72 meV for each magnetic atom; longer and non-collinear orders weren't tried, and the real crystal's may differ", "in our DFT code's spheres, which differ from VASP's, its magnetic atoms nearest the interface have 3.5 to 4.1 µB on Mn, against 4.1 µB on Mn at the bare face; inside the slab they have 4.0 µB on Mn", "MnPt's cells are counted as magnetic ones, and its slab's moments needn't cancel", "with spins started as in the bulk, the joined cell has 0.3 µB, and its parts 0.0"], "moments_of_the_structures_atoms_bohr_magnetons": [0.0, 0.0, 0.0, -0.0, 0.0, 0.0, 0.0, 0.0, 0.0, 0.0, -0.0, -0.0, -0.0, 0.0, 0.0, 0.0, 0.0, 0.0, -0.0, -0.0, 0.0, 0.0, -0.0, -0.0, -0.0, -0.0, 0.0, 0.0, -0.0, -0.0, -0.0, -0.0, -0.0, 0.0, -0.0, -0.0, 0.0, 0.0, -0.0, -0.0, 0.0, -0.0, 0.0, 0.0, -0.0, -0.0, -0.0, 0.0, -0.0, 0.0, -0.0, -0.0, 0.0, 0.0, -0.0, -0.0, 0.0, -0.0, 0.0, 0.0, -0.0, -0.0, 0.0, -0.0, 0.0, 0.0, -0.0, -0.0, -0.0, 0.0, -0.0, 0.0, -0.0, 0.0, 0.0, 0.0, 0.0, -0.0, 0.0, -0.0, -0.0, 0.0, 0.0, -0.0, -0.01, 0.03, -0.0, 0.01, 0.0, 0.0, -0.0, 0.0, 0.0, -0.01, 0.02, 0.0, 4.12, -0.05, -4.12, 0.05, 4.0, -0.03, -4.0, 0.03, 3.97, -0.04, -3.97, 0.04, 3.97, -0.04, -3.95, 0.05, 3.97, -0.02, -3.94, 0.06, 4.07, -0.06, -3.74, 0.04, 4.12, -0.05, -4.13, 0.04, 3.99, -0.03, -3.99, 0.03, 3.97, -0.04, -3.97, 0.04, 3.97, -0.05, -3.98, 0.05, 3.95, -0.02, -3.93, 0.04, 3.53, -0.03, -3.69, 0.07], "structure": {"cell_A": [[5.199, 0.0, 0.0], [0.0, 9.969, 0.0], [0.0, 0.0, 46.08]], "symbols": "O O O Mg Ti Ti O O O O Ti Ti Mg O O O O O O Mg Ti Ti O O O O Ti Ti Mg O O O O O O Mg Ti Ti O O O O Ti Ti Mg O O O O O O Mg Ti Ti O O O O Ti Ti Mg O O O O O O Mg Ti Ti O O O O Ti Ti Mg O O O O O O Mg Ti Ti O O O O Ti Ti Mg O O O Mn Pt Mn Pt Mn Pt Mn Pt Mn Pt Mn Pt Mn Pt Mn Pt Mn Pt Mn Pt Mn Pt Mn Pt Mn Pt Mn Pt Mn Pt Mn Pt Mn Pt Mn Pt Mn Pt Mn Pt Mn Pt Mn Pt Mn Pt Mn Pt", "substrate_atoms": 96, "positions_from_the_learned_potential_A": [[4.05, 9.41, 6.76], [4.04, 5.54, 6.76], [4.89, 2.49, 6.98], [4.97, 7.48, 7.16], [0.21, 4.3, 7.44], [0.21, 0.69, 7.44], [1.19, 8.85, 7.42], [1.19, 6.1, 7.42], [1.95, 1.11, 7.96], [1.95, 3.88, 7.96], [2.77, 5.63, 8.14], [2.77, 9.32, 8.14], [3.24, 2.49, 8.49], [3.5, 7.48, 8.54], [4.42, 0.7, 8.95], [4.42, 4.29, 8.95], [2.53, 9.38, 10.17], [2.53, 5.58, 10.17], [3.37, 2.49, 10.54], [3.56, 7.48, 10.57], [4.14, 4.32, 10.87], [4.14, 0.66, 10.87], [4.94, 8.84, 11.11], [4.94, 6.11, 11.11], [0.56, 1.13, 11.51], [0.56, 3.86, 11.51], [1.36, 5.65, 11.74], [1.36, 9.3, 11.74], [1.94, 2.49, 11.96], [2.13, 7.48, 12.04], [3.0, 0.62, 12.37], [3.0, 4.36, 12.37], [1.18, 9.35, 13.67], [1.18, 5.61, 13.67], [2.04, 2.49, 14.0], [2.24, 7.48, 14.08], [2.81, 4.32, 14.3], [2.81, 0.67, 14.3], [3.59, 8.84, 14.6], [3.59, 6.12, 14.6], [4.44, 1.13, 14.93], [4.44, 3.85, 14.93], [0.03, 5.65, 15.23], [0.03, 9.3, 15.23], [0.6, 2.49, 15.45], [0.79, 7.48, 15.52], [1.66, 0.62, 15.85], [1.66, 4.36, 15.85], [5.04, 9.35, 17.15], [5.04, 5.61, 17.15], [0.7, 2.49, 17.49], [0.9, 7.48, 17.56], [1.47, 4.32, 17.78], [1.47, 0.67, 17.78], [2.25, 8.84, 18.08], [2.25, 6.12, 18.08], [3.1, 1.13, 18.41], [3.1, 3.85, 18.41], [3.89, 5.65, 18.71], [3.89, 9.3, 18.71], [4.46, 2.49, 18.93], [4.65, 7.48, 19.0], [0.32, 0.62, 19.34], [0.32, 4.36, 19.34], [3.7, 9.35, 20.64], [3.7, 5.61, 20.64], [4.56, 2.49, 20.97], [4.76, 7.48, 21.04], [0.17, 4.34, 21.26], [0.11, 0.66, 21.22], [0.91, 8.83, 21.51], [0.95, 6.12, 21.68], [1.74, 1.12, 21.85], [1.79, 3.88, 21.89], [2.63, 5.65, 22.23], [2.51, 9.29, 22.16], [3.09, 2.49, 22.28], [3.32, 7.47, 22.54], [4.12, 0.56, 22.76], [4.2, 4.41, 22.8], [2.22, 9.34, 24.08], [2.71, 5.66, 24.39], [3.18, 2.5, 24.23], [3.25, 7.58, 24.61], [4.13, 4.19, 24.76], [3.85, 0.66, 24.62], [4.59, 8.88, 25.05], [4.73, 5.79, 26.13], [0.27, 1.22, 25.14], [0.73, 4.04, 24.91], [1.34, 5.69, 25.83], [1.04, 9.45, 25.68], [1.73, 2.47, 25.62], [1.61, 7.63, 26.05], [2.58, 0.68, 26.23], [3.51, 3.43, 26.4], [4.14, 2.77, 39.32], [2.84, 5.26, 39.32], [0.24, 5.26, 39.32], [1.54, 2.77, 39.32], [1.7, 4.33, 37.08], [3.0, 1.83, 37.08], [0.4, 1.83, 37.08], [4.3, 4.33, 37.08], [1.86, 0.9, 34.84], [0.56, 3.39, 34.84], [3.16, 3.39, 34.84], [4.46, 0.9, 34.84], [4.62, 2.46, 32.6], [3.32, 4.95, 32.6], [0.72, 4.95, 32.6], [2.02, 2.46, 32.6], [2.19, 4.02, 30.36], [3.49, 1.52, 30.36], [0.89, 1.52, 30.36], [4.79, 4.02, 30.36], [4.95, 5.57, 28.12], [1.05, 3.08, 28.12], [3.65, 3.08, 28.12], [2.35, 5.57, 28.12], [1.54, 7.75, 39.32], [0.24, 0.28, 39.32], [2.84, 0.28, 39.32], [4.14, 7.75, 39.32], [4.3, 9.31, 37.08], [0.4, 6.82, 37.08], [3.0, 6.82, 37.08], [1.7, 9.31, 37.08], [4.46, 5.88, 34.84], [3.16, 8.38, 34.84], [0.56, 8.38, 34.84], [1.86, 5.88, 34.84], [2.02, 7.44, 32.6], [0.72, 9.93, 32.6], [3.32, 9.93, 32.6], [4.62, 7.44, 32.6], [4.79, 9.0, 30.36], [0.89, 6.51, 30.36], [3.49, 6.51, 30.36], [2.19, 9.0, 30.36], [2.35, 0.59, 28.12], [3.65, 8.07, 28.12], [1.05, 8.07, 28.12], [4.95, 0.59, 28.12]], "relaxed_positions_A": [[4.05, 9.41, 6.76], [4.04, 5.54, 6.76], [4.89, 2.49, 6.98], [4.97, 7.48, 7.16], [0.21, 4.3, 7.44], [0.21, 0.69, 7.44], [1.19, 8.85, 7.42], [1.19, 6.1, 7.42], [1.95, 1.11, 7.96], [1.95, 3.88, 7.96], [2.77, 5.63, 8.14], [2.77, 9.32, 8.14], [3.24, 2.49, 8.49], [3.5, 7.48, 8.54], [4.42, 0.7, 8.95], [4.42, 4.29, 8.95], [2.53, 9.38, 10.17], [2.53, 5.58, 10.17], [3.37, 2.49, 10.54], [3.56, 7.48, 10.57], [4.14, 4.32, 10.87], [4.14, 0.66, 10.87], [4.94, 8.84, 11.11], [4.94, 6.11, 11.11], [0.56, 1.13, 11.51], [0.56, 3.86, 11.51], [1.36, 5.65, 11.74], [1.36, 9.3, 11.74], [1.94, 2.49, 11.96], [2.13, 7.48, 12.04], [3.0, 0.62, 12.37], [3.0, 4.36, 12.37], [1.18, 9.35, 13.67], [1.18, 5.61, 13.67], [2.04, 2.49, 14.0], [2.24, 7.48, 14.08], [2.81, 4.32, 14.3], [2.81, 0.67, 14.3], [3.59, 8.84, 14.6], [3.59, 6.12, 14.6], [4.44, 1.13, 14.93], [4.44, 3.85, 14.93], [0.03, 5.65, 15.23], [0.03, 9.3, 15.23], [0.6, 2.49, 15.45], [0.79, 7.48, 15.52], [1.66, 0.62, 15.85], [1.66, 4.36, 15.85], [5.04, 9.35, 17.15], [5.04, 5.61, 17.15], [0.7, 2.49, 17.49], [0.9, 7.48, 17.56], [1.47, 4.32, 17.78], [1.47, 0.67, 17.78], [2.25, 8.84, 18.08], [2.25, 6.12, 18.08], [3.1, 1.13, 18.41], [3.1, 3.85, 18.41], [3.89, 5.65, 18.71], [3.89, 9.3, 18.71], [4.46, 2.49, 18.93], [4.65, 7.48, 19.0], [0.32, 0.62, 19.34], [0.32, 4.36, 19.34], [3.7, 9.35, 20.64], [3.7, 5.61, 20.64], [4.56, 2.49, 20.97], [4.76, 7.48, 21.04], [0.15, 4.33, 21.28], [0.12, 0.67, 21.26], [0.91, 8.84, 21.54], [0.94, 6.12, 21.59], [1.74, 1.13, 21.88], [1.77, 3.86, 21.92], [2.58, 5.65, 22.21], [2.53, 9.3, 22.17], [3.11, 2.49, 22.39], [3.31, 7.46, 22.5], [4.14, 0.61, 22.78], [4.2, 4.39, 22.82], [2.31, 9.32, 24.08], [2.43, 5.6, 24.22], [3.22, 2.52, 24.4], [3.39, 7.49, 24.56], [4.07, 4.25, 24.8], [3.92, 0.66, 24.7], [4.71, 8.87, 25.02], [4.75, 6.12, 25.16], [0.38, 1.18, 25.24], [0.59, 3.92, 25.31], [1.22, 5.74, 25.65], [1.14, 9.4, 25.61], [1.79, 2.46, 25.83], [1.79, 7.57, 25.99], [2.76, 0.63, 26.22], [3.28, 3.99, 26.52], [4.37, 2.47, 39.42], [3.07, 4.96, 39.42], [0.47, 4.96, 39.42], [1.77, 2.47, 39.42], [1.93, 4.03, 37.18], [3.23, 1.54, 37.18], [0.63, 1.54, 37.18], [4.53, 4.03, 37.18], [2.09, 0.6, 34.94], [0.79, 3.09, 34.94], [3.39, 3.09, 34.94], [4.69, 0.6, 34.94], [4.82, 2.12, 32.71], [3.5, 4.62, 32.74], [0.9, 4.63, 32.7], [2.22, 2.12, 32.71], [2.31, 3.66, 30.51], [3.66, 1.19, 30.4], [1.06, 1.08, 30.53], [4.88, 3.68, 30.51], [4.97, 5.13, 28.27], [1.13, 2.6, 28.45], [3.74, 2.67, 28.12], [2.33, 5.16, 28.2], [1.77, 7.45, 39.42], [0.47, -0.02, 39.42], [3.07, -0.02, 39.42], [4.37, 7.45, 39.42], [4.53, 9.01, 37.18], [0.63, 6.52, 37.18], [3.23, 6.52, 37.18], [1.93, 9.01, 37.18], [4.69, 5.59, 34.94], [3.39, 8.08, 34.94], [0.79, 8.08, 34.94], [2.09, 5.59, 34.94], [2.22, 7.12, 32.69], [0.93, 9.58, 32.73], [3.53, 9.62, 32.68], [4.82, 7.1, 32.69], [4.96, 8.62, 30.49], [1.04, 6.16, 30.42], [3.62, 6.11, 30.48], [2.36, 8.65, 30.44], [2.65, 0.15, 28.15], [3.92, 7.59, 28.36], [1.32, 7.64, 28.06], [5.26, 0.06, 28.29]], "largest_force_eV_per_A": 0.112}, "notes_on_the_results": {"warnings": ["Relaxation hadn't settled in the joined cell (0.11 eV/Å)."]}, "run_times": ["structure search with the learned potential PET-MAD and D3 (144 atoms): 526 s on 16 vCPUs (AMD EPYC).", "r²SCAN+rVV10 potentials and edges of a bulk crystal in our DFT code (16 atoms): 15 s on 16 vCPUs (Intel Xeon).", "HSE06 band edges of a bulk crystal in our DFT code (16 atoms): 21 s on 16 vCPUs (Intel Xeon).", "r²SCAN+rVV10 relaxation of a slab in our DFT code, 5 runs (48 to 144 atoms): 140 to 3,830 s each on 16 vCPUs (Intel Xeon).", "r²SCAN+rVV10 single point of a slab in our DFT code (144 atoms): 583 s on 60 vCPUs (Intel Xeon).", "r²SCAN+rVV10 single point of a slab in our DFT code, 2 runs (48 to 96 atoms): 121 to 267 s each on 16 vCPUs (Intel Xeon)."]}